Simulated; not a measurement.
{"material": "Fm-3m RbI(100) on F-43m BN(100)", "family": "junctions of semiconductors and insulators", "design": {"substrate": "BN F-43m", "film": "RbI", "fit": 1}, "method": "One abrupt interface between two stoichiometric slabs in vacuum, at 0 K, with the film strained to the substrate. Indices are on the axes of each space group's standard setting. Each crystal was relaxed beforehand in r²SCAN+rVV10 in VASP. The learned potential PET-MAD ranked its faces and endings, and with D3 chose the arrangement, and but for magnetic metals and some other magnets set the film's thinning and inner displacements and each slab's far face, which DFT holds as they are. r²SCAN+rVV10 in our DFT code (PAW, 480 eV, dipole correction) relaxed up to 6 Å on each side of the interface, and the same atoms of each slab alone, for up to three pairs of endings. The values are those of the pair with the highest work of separation less the cost of its two cuts, which is the potential's less what the bare slabs gain in DFT. Band edges are those of the unstrained bulk crystals in HSE06, plus any spin–orbit shift from r²SCAN in VASP, lined up by the atoms' potentials in each slab's middle, and followed to the interface along any field there.", "check_against_measurements": {"summary": "The valence offsets were compared with published measurements on 103 pairs, whatever face was measured, and the conduction offsets on 40, many of them derived from measured gaps. They were 0.91 and 0.93 eV off (root mean square). Half of the valence offsets were within 0.38 eV, but 19 missed by over 1 eV, and the worst by 3.9 eV. Sorted afterwards, those with a face that is said to be made neutral by a partly filled plane, or with a warning of a field, did no better than predicting no change, and those with a gap of over 6 eV were about 1.2 eV off. The work and the dipole are unchecked. About a fifth of the library was added after this comparison: most of its magnets, ordered alloys and semimetals, every crystal of over 24 atoms, and those with Pr, Nd or a noble gas.", "properties": {"valence offset": {"bar": "missed, with a mean error in a change of 0.92 eV, against a bar of 0.35 and 1.76 for predicting no change", "least_change_taken_as_resolved": "0.95 eV"}, "conduction offset": {"bar": "missed, with a mean error in a change of 0.70 eV, against a bar of 0.35 and 1.42 for predicting no change", "least_change_taken_as_resolved": "0.95 eV"}}}, "known_limit": "Our DFT code often warns that a k-mesh, which is shifted off Γ, lacks the crystal's symmetry. For 107 bulk crystals with that warning, the HSE06 gaps were within 0.1 eV of VASP's. Its effect on the slabs is untested.", "warnings": ["Nothing tests how far the two crystals would react in time, or whether this interface could be grown. Other faces, endings or oxygen contents can give very different values."], "caution": "Some of these results are doubtful; see the notes after them.", "substrate": {"formula": "BN", "space_group": "F-43m", "lattice_lengths_A": [3.611, 3.611, 3.611], "face": "(100)", "cells_in_the_ending": 2, "outer_planes_before_relaxing": "B, N₂ at 0.9 Å, B₂ at 1.8 Å, N₂ at 2.7 Å", "on_the_relaxed_bare_face": "each element's outermost atom lies at a depth of 0.0 Å for B and 0.4 Å for N", "hse06_gap_eV": 5.79, "r2scan_rvv10_gap_without_spin_orbit_coupling_eV": 4.96, "spin_orbit_coupling_included": false, "bare_ionisation_energy_eV": 6.31, "bare_electron_affinity_eV": 0.52}, "film": {"formula": "RbI", "space_group": "Fm-3m", "lattice_lengths_A": [7.315, 7.315, 7.315], "face": "(100)", "cells_in_the_ending": 1, "outer_planes_before_relaxing": "RbI, RbI at 3.7 Å", "on_the_relaxed_bare_face": "each element's outermost atom lies at a depth of 0.0 Å for I and 0.0 Å for Rb", "note": "The lattice lengths are the unstrained crystal's, and the bare levels the strained film's.", "hse06_gap_eV": 4.61, "r2scan_rvv10_gap_without_spin_orbit_coupling_eV": 4.42, "spin_orbit_coupling_included": true, "bare_ionisation_energy_eV": 5.85, "bare_electron_affinity_eV": 1.24}, "fit": "1 cell of RbI(100) on 4 of BN(100), with [01-1] along [01-1], in 26.1 Å² and 74 atoms; the film is strained by −1.3% and −1.3% in the plane and +0.4% along its normal", "values": {"valence_offset_eV": -0.56, "conduction_offset_eV": -1.75, "work_of_separation_J_per_m2": 0.33, "shortest_distance_across_A": 2.85, "interface_dipole_eV": -1.03, "alignment": "staggered (type II), with the lower conduction edge in RbI and the higher valence edge in BN"}, "standard_errors": {"work_of_separation_J_per_m2": 0.03, "valence_offset_eV": 2.22, "conduction_offset_eV": 2.22, "interface_dipole_eV": 0.28, "shortest_distance_across_A": 0.23}, "definitions": {"valence_offset_eV": "The film's valence edge less the substrate's.", "conduction_offset_eV": "The film's conduction edge less the substrate's.", "work_of_separation_J_per_m2": "The energy to part the interface into two relaxed slabs, with the film still strained.", "shortest_distance_across_A": "The shortest distance between an atom of the substrate and one of the film.", "interface_dipole_eV": "How far joining raises the film's levels against the substrate's, from where a common vacuum level puts them.", "standard_errors": "Rough allowances for tied endings, a field in a slab, charge in r²SCAN's bands or a semimetal's gap on the k-mesh. They aren't statistical, and leave out the method's own error."}, "search": ["the learned potential PET-MAD, with D3's dispersion, relaxed 32 placings of 2 pairs of endings, and has a work of separation of 0.39 J/m² for this one", "BN(100) is made neutral by a partly filled outer plane, and ends, before relaxing and in 2 cells of its face, in B, N₂ at 0.9 Å, B₂ at 1.8 Å, N₂ at 2.7 Å", "RbI ends, before relaxing and in one cell of its face, in RbI, RbI at 3.7 Å"], "other_endings": ["in the same DFT with BN ending in N, B₂ at 0.9 Å, N₂ at 1.8 Å, B₂ at 2.7 Å, which ranks 0.10 J/m² behind: valence offset +3.88 eV, conduction offset +2.69 eV, dipole −0.47 eV and work of separation 0.26 J/m², with a bare ionisation energy of 10.19 eV for BN and Rb–N nearest across (its joined cell's furthest atom, of B, moved 0.29 Å; less sure, for states deep in a bare slab's gap)", "another pair of endings ties with the first, in this ranking or in the potential's alone, so its values could have come first"], "bonding": "shortest distance across 2.85 Å (I–B, the film's atom first); contacts within 1.17 times their covalent radii and 0.7 Å of both atoms' shortest: Rb–B 3.8 per nm² at 3.02 Å", "structure": {"cell_A": [[0.0, 5.106, 0.0], [-5.106, 0.0, 0.0], [0.0, 0.0, 44.8]], "symbols": "B N N B B N N B B N N B B N N B B N N B B N N B B N N B B N N B B N N B B N N B B N N B B N N B B N N B B N N B B N N B B N N B Rb I Rb I Rb I Rb I Rb I", "substrate_atoms": 64, "positions_from_the_learned_potential_A": [[-0.0, 0.0, 7.0], [-0.0, 3.84, 7.38], [-0.0, 1.27, 7.38], [-1.28, 3.83, 8.29], [-1.28, 1.28, 8.29], [-1.26, 2.55, 9.2], [-3.84, 2.55, 9.2], [-5.11, 0.0, 10.1], [-5.11, 2.55, 10.1], [-5.11, 3.83, 10.99], [-5.11, 1.28, 10.99], [-1.28, 3.83, 11.89], [-1.28, 1.28, 11.89], [-1.28, 2.55, 12.8], [-3.83, 2.55, 12.8], [-5.11, 0.0, 13.7], [-5.11, 2.55, 13.7], [-5.11, 3.83, 14.6], [-5.11, 1.28, 14.6], [-3.83, 1.28, 15.51], [-1.28, 1.28, 15.51], [-1.28, 2.55, 16.41], [-3.83, 2.55, 16.41], [-5.11, 5.1, 17.3], [-5.11, 2.55, 17.3], [-5.11, 3.84, 18.21], [-5.11, 1.26, 18.2], [-3.82, 1.25, 19.11], [-1.28, 1.25, 19.11], [-1.27, 2.55, 20.02], [-3.83, 2.56, 20.02], [-5.11, 2.52, 20.33], [-2.56, 2.55, 7.0], [-2.55, 1.29, 7.38], [-2.55, 3.82, 7.38], [-3.83, 1.28, 8.29], [-3.83, 3.83, 8.29], [-3.82, 5.11, 9.2], [-1.29, 5.11, 9.2], [-2.55, 2.55, 10.1], [-2.55, 0.0, 10.1], [-2.55, 1.28, 10.99], [-2.55, 3.83, 10.99], [-3.83, 1.28, 11.89], [-3.83, 3.83, 11.89], [-3.83, 0.0, 12.8], [-1.28, 0.0, 12.8], [-2.55, 2.55, 13.7], [-2.55, 0.0, 13.7], [-2.55, 1.28, 14.6], [-2.55, 3.83, 14.6], [-1.28, 3.83, 15.51], [-3.83, 3.83, 15.51], [-3.83, 0.0, 16.41], [-1.28, 0.0, 16.41], [-2.55, 2.55, 17.3], [-2.55, 0.0, 17.3], [-2.55, 1.29, 18.2], [-2.55, 3.82, 18.2], [-1.29, 3.85, 19.11], [-3.82, 3.85, 19.11], [-3.79, 5.1, 20.01], [-1.31, 5.1, 20.01], [-2.55, 0.08, 20.55], [-5.1, 3.52, 37.78], [-2.54, 0.96, 37.8], [-2.53, 0.97, 34.13], [-5.1, 3.51, 34.12], [-5.1, 3.51, 30.46], [-2.54, 0.96, 30.46], [-2.55, 0.97, 26.85], [-0.0, 3.52, 26.72], [-0.01, 3.71, 23.13], [-2.56, 1.01, 23.11]], "relaxed_positions_A": [[-0.0, 0.0, 7.0], [-0.0, 3.84, 7.38], [-0.0, 1.27, 7.38], [-1.28, 3.83, 8.29], [-1.28, 1.28, 8.29], [-1.26, 2.55, 9.2], [-3.84, 2.55, 9.2], [-5.11, 0.0, 10.1], [-5.11, 2.55, 10.1], [-5.11, 3.83, 10.99], [-5.11, 1.28, 10.99], [-1.28, 3.83, 11.89], [-1.28, 1.28, 11.89], [-1.28, 2.55, 12.8], [-3.83, 2.55, 12.8], [-5.11, 0.0, 13.7], [-5.11, 2.55, 13.7], [-5.11, 3.83, 14.6], [-5.11, 1.28, 14.6], [-3.83, 1.28, 15.51], [-1.28, 1.28, 15.51], [-1.28, 2.55, 16.41], [-3.83, 2.55, 16.41], [-5.11, 5.1, 17.31], [-5.11, 2.55, 17.31], [-5.11, 3.85, 18.21], [-5.11, 1.26, 18.21], [-3.82, 1.26, 19.12], [-1.28, 1.26, 19.12], [-1.27, 2.55, 20.02], [-3.83, 2.55, 20.02], [-5.11, 2.52, 20.37], [-2.56, 2.55, 7.0], [-2.55, 1.29, 7.38], [-2.55, 3.82, 7.38], [-3.83, 1.28, 8.29], [-3.83, 3.83, 8.29], [-3.82, 5.11, 9.2], [-1.29, 5.11, 9.2], [-2.55, 2.55, 10.1], [-2.55, 0.0, 10.1], [-2.55, 1.28, 10.99], [-2.55, 3.83, 10.99], [-3.83, 1.28, 11.89], [-3.83, 3.83, 11.89], [-3.83, 0.0, 12.8], [-1.28, 0.0, 12.8], [-2.55, 2.55, 13.7], [-2.55, 0.0, 13.7], [-2.55, 1.28, 14.6], [-2.55, 3.83, 14.6], [-1.28, 3.83, 15.51], [-3.83, 3.83, 15.51], [-3.83, 0.0, 16.41], [-1.28, 0.0, 16.41], [-2.55, 2.55, 17.31], [-2.55, -0.0, 17.31], [-2.55, 1.28, 18.21], [-2.55, 3.82, 18.21], [-1.29, 3.85, 19.13], [-3.82, 3.85, 19.13], [-3.8, 5.1, 20.03], [-1.3, 5.1, 20.04], [-2.55, 0.06, 20.54], [-5.1, 3.54, 37.76], [-2.55, 0.99, 37.78], [-2.54, 0.99, 34.11], [-5.11, 3.54, 34.1], [-5.1, 3.54, 30.44], [-2.55, 0.98, 30.44], [-2.55, 1.0, 26.81], [0.0, 3.56, 26.75], [-0.0, 3.85, 23.08], [-2.56, 1.14, 23.18]], "largest_force_eV_per_A": 0.051}, "notes_on_the_results": {"warnings": ["BN's bare levels, and so the dipole, are those of its partly filled plane, and may be far from a real surface's. So may the line-up, where the crystals hardly bond."]}, "run_times": ["structure search with the learned potential PET-MAD and D3 (74 atoms): 281 s on 16 vCPUs (AMD EPYC).", "r²SCAN+rVV10 potentials and edges of a bulk crystal in our DFT code, 2 runs (2 atoms): 3 to 5 s each on 16 vCPUs (AMD EPYC).", "HSE06 band edges of a bulk crystal in our DFT code, 2 runs (2 atoms): 5 to 6 s each on 16 vCPUs (AMD EPYC).", "r²SCAN+rVV10 relaxation of a slab in our DFT code, 5 runs (10 to 74 atoms): 21 to 108 s each on 16 vCPUs (AMD EPYC).", "r²SCAN+rVV10 single point of a slab in our DFT code, 5 runs (10 to 74 atoms): 6 to 34 s each on 16 vCPUs (AMD EPYC, Intel Xeon)."]}